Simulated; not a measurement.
{"series": "Pairs of Te on a site of As with a defect on a site of Al in zinc-blende AlAs, at the charge 0", "what_changes": "the partner", "about": "These values are gathered from the members' own records, and the series may have further members that aren't given here. A pair of members is compared in the methods that have both. The methods disagree on it if two put it in opposite orders, each by more than any stated margin, and it's otherwise too close to tell if one is within that margin. Signs are counted likewise. A percentage is null where the mean size is within the margin. Agreement between methods doesn't show that they're right.", "quantities": [{"quantity": "the relaxation volume, in Å³", "methods_and_checks": ["Plane-wave PAW DFT, from supercells' stresses, with each method on its own lattice. Against measurements, and as a share of their mean size, HSE06 missed the volumes of 12 dopants in Si, Ge, GaAs and diamond by 20% on average, the pressure shifts of 16 levels in Si, Ge, GaAs and InP by 19%, and the traceless dipoles of 6 defects in Si and diamond by 26%, with every clear sign right. Most of those levels' shifts are largely the band's own. No other host was checked, and so no oxide or nitride."], "members": [{"member": "Be on a site of Al", "HSE06": -0.9, "DD-r²SCAN": -0.1, "r²SCAN": -0.1}, {"member": "Si on a site of Al", "HSE06": 7.5, "DD-r²SCAN": 8.0, "r²SCAN": 8.3}, {"member": "a vacancy of Al", "HSE06": 2.1, "DD-r²SCAN": 2.9, "r²SCAN": 1.7}], "agreement": {"margin": 0.7, "all methods": {"on_each_member's_sign": {"agree": 2, "disagree": 0, "too_close_to_tell": 1}, "on_each_pair's_order": {"agree": 3, "disagree": 0}}, "DD-r²SCAN against HSE06": {"on_each_member's_sign": {"agree": 2, "disagree": 0, "too_close_to_tell": 1}, "on_each_pair's_order": {"agree": 3, "disagree": 0}, "mean_difference": 0.7, "mean_absolute_difference_as_percent_of_the_mean_size": 20.0, "mean_absolute_difference_in_changes_between_members_as_percent_of_their_mean_size": 3.6}, "r²SCAN against HSE06": {"on_each_member's_sign": {"agree": 2, "disagree": 0, "too_close_to_tell": 1}, "on_each_pair's_order": {"agree": 3, "disagree": 0}, "mean_difference": 0.4, "mean_absolute_difference_as_percent_of_the_mean_size": 19.0, "mean_absolute_difference_in_changes_between_members_as_percent_of_their_mean_size": 14.3}}}]}